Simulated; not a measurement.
{"formula": "ZrPd6Pt2", "space_group": "P4_2/mnm", "property": "Bader charges", "method": {"name": "r²SCAN, with Bader's analysis of the density", "program": "our DFT code", "known_error": "In our tests on over 100 crystals, our DFT code's and VASP's mean charges of an element differed by 0.01 e in the median, and by about 0.3 e at most, in perchlorates, where our DFT code's match a calculation with all the electrons."}, "notes": ["Sites are numbered by element in the order of the structure's list, and are given only where an element's atoms differ by 0.05 e or more.", "A Bader charge is not an oxidation state: in a salt it's usually smaller, and in an alloy it also counts how the atoms share the space.", "Our own script averages the atoms' charges, and gives any maximum of the density on a bond between two like atoms of a non-metal or metalloid to those atoms.", "Electrons between the atoms, as in an electride, count as an atom's unless the density has a maximum there.", "The values leave out spin–orbit coupling."], "values": {"mean_charges_e": {"Zr": 1.9, "Pd": -0.14, "Pt": -0.54}, "charges_of_unlike_sites_e": {"Pd1": -0.19, "Pd2": -0.11}, "mean_basin_volumes_Å3": {"Zr": 11.7, "Pd": 15.3, "Pt": 17.9}}, "structure": {"cell": {"a": 8.383, "c": 3.97}, "sites": [["Zr", "2a", 0, 0, 0], ["Pd", "4f", 0.3332, 0.3332, 0], ["Pd", "8i", -0.0004, 0.6674, 0], ["Pt", "4g", 0.3339, 0.6661, 0]], "relaxed_in": "r²SCAN", "starting_structure": "a guess, made by putting other elements into another crystal's structure, and relaxing or resizing it with learned potentials"}, "ground_state": {"method": "r²SCAN", "program": "our DFT code", "energy_above_hull_meV_per_atom": 0, "magnetic_order": "none"}, "run_times": {"this_property": ["Our DFT code, r²SCAN single point with Bader charges (18 atoms, 350 k-points): 27 s on 16 vCPUs (Intel Xeon)."]}}